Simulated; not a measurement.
{"property": "the binding of an adsorbed atom to a step, and its effect on the step's energy", "crystal": "bcc Mo", "terrace": "(110)", "step": "the step along [1-11]", "guest": "Cl", "series": ["Adsorbed atoms at the step along [1-11] on Mo(110), by the guest", "Cl adsorbed at steps, by the surface and its step"], "method": "Plane-wave PAW DFT in VASP 6.6.1, in r²SCAN+rVV10, PBEsol and RPBE, with the datasets Cl and Mo_pv (made for PBE), a cutoff of 400 eV and 0.3 eV of first-order Methfessel–Paxton smearing, from which the energies are extrapolated to none. In rVV10, b is 11.95. PBEsol relaxed the atoms, keeping their symmetry, until no force passed 0.018 eV/Å, with rough real-space projectors and 8 k-points in the whole zone. Each method's energy is a single point on that structure, stretched to the method's own bulk lattice, on 18 k-points in PBEsol and as dense a mesh in the others. The runs have no spin. There is no spin–orbit, zero-point or thermal term. No reconstruction was tried, though some real faces and edges have one. The slab is a (5 4 -1) vicinal face of 69 atoms, about 5 layers thick with its lowest 33 atoms held, whose terraces are 11.5 Å wide. It has one guest in each 8.1 Å along the steps. All sites share that cell and k-mesh, and the single points have a dipole correction.", "definitions": "The guest was relaxed from 4 hollow, bridge and top sites in the terrace's middle, and from 7 at the step: the hollows beside its edge or its foot, which is the lower terrace's first bare row, and the edge's bridges and tops. Of those starts, 3 were stopped after at most 15 steps, while still moving and over 0.5 eV above the lowest at the same place. Starts that ended alike are listed once, and one that slid to a repeat of a terrace's site nearer to a step is left out, though it can lie lower. Up to three sites at each place, within 0.15 eV of its lowest, then had each method's single point. No vibrations were calculated, so some sites may be saddles. Sites under the surface, at kinks or in place of a host's atom weren't tried, and may lie lower. The binding is the lowest energy in the terrace's middle less the lowest at the step, so a positive one means that the guest gathers at steps. The ratio of occupancies is the Boltzmann factor of that alone, for dilute guests in equilibrium. The change in the step's energy is for moving one guest from the terraces to each 8.1 Å of step. Distances are PBEsol's, with the edge and the terrace's plane taken at the unrelaxed sites, and neighbours' coordinates are along the step, across it towards the lower terrace, and up from the terrace. A change in the work function is from the clean slab's, is converged only to about 0.04 eV, and is left out where a run's density hadn't settled enough for that.", "known_errors": "This method missed our check against 30 observations of whether a guest gathers at steps, which asked it to beat always guessing steps. The sign of r²SCAN+rVV10's binding was right in 27 of the 29 that it was run on, and PBEsol's and RPBE's in 28 of 30, exactly as many as by that guess. Every wrong sign was that of a binding within about 0.06 eV of zero, and r²SCAN+rVV10's for Fe in Pt compared unlike magnetic states. The test is weak: only two of the observed guests stay on terraces, several were seen as rows and not as single atoms, and it doesn't test the binding's size. Those counts are for our usual k-mesh. On a denser one, r²SCAN+rVV10's binding of S on Cu(100) goes from just under zero to 0.02 eV, which makes that sign wrong too. The cell's size is the largest numerical error that we found. In PBEsol tests of guests on Cu, Mo and Ru, terraces about 1.5 times as wide moved the binding by 0.01 to 0.12 eV, which is 5 to 40% of those over 0.1 eV. From five to seven layers, that of Cu in Mo ranged from 0.30 to 0.35 eV. From five to eight, that of In in Cu fell from 0.13 to 0.09 eV, though on a denser k-mesh only from 0.11 to 0.10. Denser meshes moved four guests' bindings by at most 0.02 eV (17%), but that of S on a thinner slab of Cu(100) from 0.03 to 0.06 eV. For 40 guests on Cu and Ag that we chose for their sensitivity to the mesh, one 1.4 times as dense each way as our usual one moved the bindings by a median of 0.03 eV and by at most 0.05 eV, and those over 0.1 eV by 4 to 30%. On Al, a mesh 1.7 times as dense each way as our usual one moved them by up to 0.05 eV, which took that of Ag from 0.25 to 0.20 eV (20%). Relaxing in each method moved those of In and O on Cu, which have no spin, by under 0.01 eV (5%). In r²SCAN+rVV10 it lowered that of Mo in Cu, whose moment differs between methods, by 0.03 eV (19%). Randomly moved starts found no lower site in four cases.", "binding_to_the_step_eV": {"r²SCAN+rVV10": 0.38, "PBEsol": 0.3, "RPBE": 0.46}, "agreement": "The methods agree on its sign, and their range is 40% of their mean.", "lowest_at_the_step": {"r²SCAN+rVV10": "site 2", "PBEsol": "site 2", "RPBE": "site 2"}, "check_of_the_k_mesh": "On the relaxations' mesh, which is about 1.5 times as coarse each way, PBEsol's binding changes by +33 meV (11%), and its energies relative to the terrace by up to 33 meV. The values' own mesh usually errs by much less.", "log10_of_the_ratio_of_the_best_step_site's_occupancy_to_the_best_terrace_site's": {"25 °C": {"r²SCAN+rVV10": 6.4, "PBEsol": 5.1, "RPBE": 7.7}, "200 °C": {"r²SCAN+rVV10": 4.0, "PBEsol": 3.2, "RPBE": 4.9}, "400 °C": {"r²SCAN+rVV10": 2.8, "PBEsol": 2.3, "RPBE": 3.4}}, "change_in_the_step's_energy_at_this_coverage_meV_per_ang": {"r²SCAN+rVV10": -46, "PBEsol": -37, "RPBE": -55}, "clean_step_energy_from_thicker_slabs_meV_per_ang": {"r²SCAN+rVV10": 179, "PBEsol": 168, "RPBE": 142}, "sites": [{"site": 1, "place": "on the terrace", "nearest_atoms": "3 Mo of the terrace at 2.47 to 2.55 Å", "above_the_terrace's_plane_ang": 1.82, "energy_relative_to_the_lowest_on_the_terrace_eV": {"r²SCAN+rVV10": 0.0, "PBEsol": 0.0, "RPBE": 0.0}, "neighbours_from_the_guest_ang": ["Mo 1.32 0.92 -1.87", "Mo -1.45 0.86 -1.87", "Mo 0.37 -1.70 -1.86"]}, {"site": 2, "place": "at the step", "nearest_atoms": "2 Mo of the edge at 2.42 to 2.43 Å", "beyond_the_edge_ang": 0.82, "above_the_edge_ang": 1.67, "energy_relative_to_the_lowest_on_the_terrace_eV": {"r²SCAN+rVV10": -0.38, "PBEsol": -0.3, "RPBE": -0.46}, "neighbours_from_the_guest_ang": ["Mo 1.40 -0.87 -1.77", "Mo -1.38 -0.91 -1.78"]}, {"site": 3, "place": "at the step", "nearest_atoms": "2 Mo of the edge at 2.46 to 2.54 Å and 1 Mo of the terrace at 2.63 Å", "beyond_the_edge_ang": -0.74, "above_the_edge_ang": 1.78, "energy_above_this_place's_lowest_in_the_relaxations_eV": {"PBEsol": 0.23}}, {"site": 4, "place": "at the step", "nearest_atoms": "2 Mo of the terrace at 2.48 to 2.57 Å and 1 Mo of the edge at 2.58 Å", "beyond_the_edge_ang": -1.69, "above_the_edge_ang": 1.83, "energy_above_this_place's_lowest_in_the_relaxations_eV": {"PBEsol": 0.42}}, {"site": 5, "place": "at the step", "nearest_atoms": "2 Mo of the terrace at 2.43 to 2.50 Å and 1 Mo of the foot at 2.61 Å", "beyond_the_edge_ang": 3.19, "above_the_edge_ang": -0.35, "energy_above_this_place's_lowest_in_the_relaxations_eV": {"PBEsol": 0.62}}], "clean_slab_in_PBEsol": {"work_function_eV": 4.45, "atom_of_the_terrace": {"neighbours_within_3.3_ang": 10, "filled_d_states'_centre_relative_to_the_Fermi_level_eV": -2.32}, "atom_of_the_foot": {"neighbours_within_3.3_ang": 12, "filled_d_states'_centre_relative_to_the_Fermi_level_eV": -2.53}, "atom_of_the_edge": {"neighbours_within_3.3_ang": 8, "filled_d_states'_centre_relative_to_the_Fermi_level_eV": -2.2}}, "bulk_lattices_ang": {"r²SCAN+rVV10": {"a": 3.149}, "PBEsol": {"a": 3.128}, "RPBE": {"a": 3.174}}, "run_times": ["r²SCAN+rVV10 fit of a bulk lattice, in VASP (1 atoms): 108 s on 16 vCPUs (AMD EPYC).", "PBEsol fit of a bulk lattice, in VASP (1 atoms): 34 s on 16 vCPUs (AMD EPYC).", "RPBE fit of a bulk lattice, in VASP (1 atoms): 27 s on 16 vCPUs (Intel Xeon).", "PBEsol relaxation of a slab, in VASP (23 atoms): 602 s on 16 vCPUs (AMD EPYC).", "PBEsol relaxation of a slab, in VASP, 8 runs (70 atoms): 950 to 4,724 s each on 32 vCPUs (AMD EPYC, Intel Xeon).", "PBEsol relaxation of a slab, in VASP, which ended unfinished, 6 runs (70 atoms): 1,380 to 1,889 s each on 32 vCPUs (AMD EPYC, Intel Xeon).", "PBEsol single point of a slab, in VASP, 4 runs (69 to 70 atoms): 595 to 2,163 s each on 32 vCPUs (AMD EPYC, Intel Xeon).", "r²SCAN+rVV10 single point of a slab, in VASP, 2 runs (70 atoms): 1,716 to 1,974 s each on 32 vCPUs (AMD EPYC).", "RPBE single point of a slab, in VASP, 2 runs (70 atoms): 1,134 to 1,141 s each on 32 vCPUs (AMD EPYC, Intel Xeon)."]}